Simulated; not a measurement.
{"formula": "SrAl2Sn2", "space_group": "I4/mmm", "property": "plasma frequency and Fermi velocity", "method": {"name": "r²SCAN", "program": "The DFT code and BoltzTraP2 26.3.1", "known_error": "In our tests on 28 metals, its plasma frequencies missed the measured ones by 13% in the median and were mostly too high, most of all in the magnets Fe and FeSn, at 1.7 and 2.6 times the measured."}, "notes": ["BoltzTraP2 interpolated the bands from 918 irreducible k-points. The sums over the Fermi surface are at 300 K, without spin–orbit coupling. The plasma frequency is Drude's, unscreened. All electrons are taken to have one mean free path λ, which isn't calculated. Correlations that make electrons heavier are left out."], "caution": "The crystal's structure or ground state is in some doubt; see the notes after the results.", "values": {"plasma_frequency_eV": 3.48, "rms_fermi_velocity_1e5_m_per_s": 7.64, "resistivity_times_mean_free_path_1e-16_ohm_m2": 35.1, "lowest_plasma_frequency_eV": 3.35, "highest_plasma_frequency_eV": 3.72, "resistivity_times_mean_free_path_along_best_axis_1e-16_ohm_m2": 31.2, "resistivity_times_mean_free_path_along_worst_axis_1e-16_ohm_m2": 37.5}, "structure": {"cell": {"a": 4.385, "c": 13.998}, "sites": [["Sr", "2a", 0, 0, 0], ["Al", "4d", 0, 0.5, 0.25], ["Sn", "4e", 0, 0, 0.3731]], "relaxed_in": "r²SCAN", "starting_structure": "a guess, made by putting other elements into a known structure and scaling its cell"}, "ground_state": {"method": "r²SCAN", "program": "dft", "energy_above_hull_meV_per_atom": 119, "magnetic_order": "none"}, "notes_on_the_results": {"notes": ["The plasma frequency is 3.35 eV in the ab plane and 3.72 along c, with a root mean square of 3.48. On their own k-mesh, these sums have 0.21 states per eV and atom at the Fermi level.", "The resistivity times λ is 37.5 × 10⁻¹⁶ Ω m² in the ab plane and 31.2 along c, with a harmonic mean of 35.1.", "The remaining notes are on the crystal's structure and ground state.", "Another structure of this formula, one built by analogy with a form of SrAl₂Ge₂, in space group P-3m1, lies 73 meV per atom below the crystal."]}, "run_times": {"this_property": ["r²SCAN single point with band energies, 2 runs (5 atoms, 400 k-points): 10 s (bands at 65 k-points) and 13 s (bands at 161 k-points) on 4 vCPUs (AMD EPYC).", "r²SCAN single point with band energies, 5 runs (5 atoms, 400 k-points): from 6 s to 8 s (both of those: bands at 320 k-points) on 16 vCPUs, summing to 35 s.", "BoltzTraP2, band interpolation and Boltzmann transport, 4 runs (5 atoms, 4 bands): from 9 s (330 irreducible k-points) to 11 s (918 irreducible k-points) on 4 vCPUs (AMD EPYC), summing to 41 s.", "Together these used 14 vCPU-minutes."]}}